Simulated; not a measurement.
{"material": "Fd-3m PrPt₂(110) on I-42d CuAlSe₂(110)", "family": "metals on semiconductors and insulators", "design": {"substrate": "CuAlSe2", "film": "PrPt2", "fit": 1}, "method": "One abrupt interface between two stoichiometric slabs in vacuum, at 0 K, with the film strained to the substrate. Indices are on the axes of each space group's standard setting. Each crystal was relaxed beforehand in r²SCAN+rVV10 in VASP. The learned potential PET-MAD ranked its faces and endings, and with D3 chose the arrangement, and but for magnetic metals and some other magnets set the film's thinning and inner displacements and each slab's far face, which DFT holds as they are. r²SCAN+rVV10 in our DFT code (PAW, 480 eV, dipole correction) relaxed up to 6 Å on each side of the interface, and the same atoms of each slab alone, for up to three pairs of endings. The values are those of the pair with the highest work of separation less the cost of its two cuts, which is the potential's less what the bare slabs gain in DFT. Band edges are those of the unstrained bulk crystals in HSE06, plus any spin–orbit shift from r²SCAN in VASP, lined up by the atoms' potentials in each slab's middle, and followed to the interface along any field there.", "check_against_measurements": {"summary": "The barriers were compared with published measurements on 249 pairs, whatever face was measured and with a pair's two barriers related by its measured gap, and were 0.45 eV off for electrons and 0.53 for holes (root mean square), with the largest misses on wide gaps. Their differences between two substrates under one metal beat predicting none, though for electrons only narrowly without the gaps of over 5 eV, but those between two metals on one substrate didn't: they were 0.44 eV off against 0.38, though 70% of those measured at 0.2 eV or more had the right sign. The works were compared with those of 62 pairs, mostly from liquid drops on ceramics or glass and then raised by 28% (the median by which the solid metals' calculated surface energies exceed their liquids' measured surface tensions), and were 0.76 J/m² too high on average, most of all on nitrides, SiC and diamond, and their differences were worse than predicting none (1.04 against 0.54 J/m²). The dipole is unchecked. Where two metals' barriers were calculated to differ by 0.65 eV or more, the measured difference was typically a third of that, so a ranking of metals is the calculation's, and may not hold in real contacts. The 25 electron barriers that were calculated at 0.6 eV or less, with 1.5 eV or more for holes, were 0.5 eV too low on average. About a fifth of the library was added after this comparison: most of its magnets, ordered alloys and semimetals, every crystal of over 24 atoms, and those with Pr, Nd or a noble gas. Eleven electron barriers with those metals, seven of them Cr's, were then 0.77 eV off, or 0.43 without Cr on BN, which was 2.2 eV too low. Three more were stopped unfinished.", "properties": {"electron barrier": {"bar": "missed, with an error in a change of substrate of 0.63 eV, against a bar of 0.40 and 1.31 for predicting no change", "least_change_taken_as_resolved": "0.65 eV"}, "hole barrier": {"bar": "missed, with an error in a change of substrate of 0.80 eV, against a bar of 0.40 and 1.71 for predicting no change", "least_change_taken_as_resolved": "0.8 eV"}}, "failed": {"a barrier's change between two metals on one substrate": "an error of 0.44 eV, against a bar of 0.40 and 0.38 for predicting no change", "work of separation": "an error in a change of 1.04 J/m², against a bar of 0.45 and 0.54 for predicting no change"}}, "known_limit": "Against measurements of liquid metals on crystals with a gap, this method's works of separation did worse than predicting no change. They are those of ideal, clean faces, and can be many times the measured ones, above all on diamond, SiC and nitrides. Our DFT code often warns that a k-mesh, which is shifted off Γ, lacks the crystal's symmetry. For 107 bulk crystals with that warning, the HSE06 gaps were within 0.1 eV of VASP's. Its effect on the slabs is untested.", "warnings": ["The 4f electrons of Pr are held in the core, as for a trivalent atom, by pslibrary's PAW files with an added f projector that was set by agreement with VASP.", "Nothing tests how far the two crystals would react in time, or whether this interface could be grown. Other faces, endings or oxygen contents can give very different values."], "caution": "Some of these results are doubtful; see the notes after them.", "substrate": {"formula": "CuAlSe2", "space_group": "I-42d", "lattice_lengths_A": [5.575, 5.575, 11.013], "face": "(110)", "cells_in_the_ending": 1, "outer_planes_before_relaxing": "CuAlSe₂, CuAlSe₂ at 2.0 Å", "on_the_relaxed_bare_face": "each element's outermost atom lies at a depth of 0.0 Å for Se, 1.0 Å for Cu and 1.1 Å for Al", "hse06_gap_eV": 2.31, "r2scan_rvv10_gap_without_spin_orbit_coupling_eV": 1.52, "spin_orbit_coupling_included": true, "bare_ionisation_energy_eV": 5.99, "bare_electron_affinity_eV": 3.68}, "film": {"formula": "PrPt2", "space_group": "Fd-3m", "lattice_lengths_A": [7.769, 7.769, 7.769], "face": "(110)", "cells_in_the_ending": 1, "outer_planes_before_relaxing": "Pr₂Pt₂, Pt₂ at 1.4 Å, Pr₂Pt₂ at 2.7 Å", "on_the_relaxed_bare_face": "each element's outermost atom lies at a depth of 0.0 Å for Pr and 0.4 Å for Pt", "note": "The lattice lengths are the unstrained crystal's, and the bare levels the strained film's.", "bare_work_function_eV": 3.05}, "fit": "2 cells of PrPt₂(110) on 2 of CuAlSe₂(110), with [001] along [1-10], in 86.8 Å² and 156 atoms; the film is strained by +1.5% and +0.2% in the plane and −0.7% along its normal", "values": {"electron_barrier_eV": 1.16, "hole_barrier_eV": 1.15, "work_of_separation_J_per_m2": 1.82, "shortest_distance_across_A": 2.46, "interface_dipole_eV": -1.79}, "standard_errors": {"work_of_separation_J_per_m2": 0.06, "electron_barrier_eV": 0.05, "hole_barrier_eV": 0.05, "interface_dipole_eV": 0.39, "shortest_distance_across_A": 0.04}, "definitions": {"electron_barrier_eV": "The substrate's conduction edge less the Fermi level.", "hole_barrier_eV": "The Fermi level less the substrate's valence edge.", "work_of_separation_J_per_m2": "The energy to part the interface into two relaxed slabs, with the film still strained.", "shortest_distance_across_A": "The shortest distance between an atom of the substrate and one of the film.", "interface_dipole_eV": "How far joining raises the film's levels against the substrate's, from where a common vacuum level puts them.", "standard_errors": "Rough allowances for tied endings, a field in a slab, charge in r²SCAN's bands or a semimetal's gap on the k-mesh. They aren't statistical, and leave out the method's own error."}, "search": ["the learned potential PET-MAD, with D3's dispersion, relaxed 32 placings of 3 pairs of endings, and has a work of separation of 1.96 J/m² for this one", "CuAlSe₂ ends, before relaxing and in one cell of its face, in CuAlSe₂, CuAlSe₂ at 2.0 Å", "PrPt₂ ends, before relaxing and in one cell of its face, in Pr₂Pt₂, Pt₂ at 1.4 Å, Pr₂Pt₂ at 2.7 Å", "the potential has no spin, and was given La in place of Pr"], "other_endings": ["in the same DFT with PrPt₂ ending in Pt, Pr₂Pt₂ at 1.4 Å, Pt₂ at 2.7 Å (the cut goes through a plane of Pt₂, and leaves it partly filled, with Pt), which ranks 0.05 J/m² behind: electron barrier 1.26 eV, hole barrier 1.05 eV, dipole −1.01 eV and work of separation 1.70 J/m², with a bare work function of 3.93 eV for PrPt₂ and Pt–Al nearest across (its joined cell's furthest atom, of Cu, moved 1.98 Å; less sure, for a rearranged joined cell)", "in the same DFT with PrPt₂ ending in Pt₂, Pr₂Pt₂ at 1.4 Å, Pt₂ at 2.7 Å, which ranks 0.12 J/m² behind: electron barrier 1.16 eV, hole barrier 1.15 eV, dipole −1.19 eV and work of separation 1.67 J/m², with a bare work function of 3.65 eV for PrPt₂ and Pt–Se nearest across (its joined cell's furthest atom, of Pr, moved 1.99 Å; less sure, for a rearranged joined cell and a rearranged bare slab)", "another pair of endings ties with the first, in this ranking or in the potential's alone, so its values could have come first"], "bonding": "shortest distance across 2.46 Å (Pt–Al, the film's atom first); contacts within 1.17 times their covalent radii and 0.7 Å of both atoms' shortest: Pt–Al 6.9 per nm² at 2.46–2.60 Å, Pt–Cu 3.5 per nm² at 2.53–2.66 Å, Pt–Se 2.3 per nm² at 2.83–2.92 Å, Pr–Se 11.5 per nm² at 2.87–3.33 Å, Pr–Cu 4.6 per nm² at 3.06–3.56 Å", "structure": {"cell_A": [[4.59, 6.411, 0.0], [-8.954, 6.411, 0.0], [0.0, 0.0, 50.4]], "symbols": "Se Cu Al Se Se Cu Al Se Se Cu Al Se Se Cu Al Se Se Cu Al Se Se Cu Al Se Se Cu Al Se Se Cu Al Se Se Cu Al Se Se Cu Al Se Se Cu Al Se Se Cu Al Se Se Cu Al Se Se Cu Al Se Se Cu Al Se Se Cu Al Se Se Cu Al Se Se Cu Al Se Se Cu Al Se Se Cu Al Se Se Cu Al Se Se Cu Al Se Se Cu Al Se Se Cu Al Se Pt Pt Pr Pr Pt Pt Pt Pt Pr Pr Pt Pt Pt Pt Pr Pr Pt Pt Pt Pt Pr Pr Pt Pt Pt Pt Pr Pr Pt Pt Pt Pt Pr Pr Pt Pt Pt Pt Pr Pr Pt Pt Pt Pt Pr Pr Pt Pt Pt Pt Pr Pr Pt Pt Pt Pt Pr Pr Pt Pt", "substrate_atoms": 96, "positions_from_the_learned_potential_A": [[-5.52, 8.85, 6.86], [-3.67, 9.81, 7.86], [-5.88, 6.84, 7.9], [-1.09, 5.7, 7.25], [2.34, 5.48, 9.19], [-6.41, 9.32, 9.0], [-2.23, 6.4, 9.21], [0.11, 2.39, 9.26], [-1.07, 5.61, 11.19], [-5.56, 6.39, 11.11], [-3.24, 9.63, 11.17], [-5.5, 8.81, 11.19], [0.03, 2.41, 13.14], [-2.18, 6.41, 13.15], [2.3, 3.21, 13.15], [2.32, 5.6, 13.16], [-5.54, 8.81, 15.11], [-3.27, 9.62, 15.12], [-5.57, 6.41, 15.12], [-1.06, 5.62, 15.13], [2.33, 5.62, 17.08], [2.3, 3.21, 17.09], [-2.18, 6.41, 17.09], [0.02, 2.4, 17.1], [-1.07, 5.6, 19.06], [-5.57, 6.41, 19.06], [-3.27, 9.62, 19.06], [-5.54, 8.82, 19.07], [0.03, 2.41, 21.03], [-2.18, 6.41, 21.03], [2.3, 3.21, 21.03], [2.32, 5.6, 21.04], [-5.54, 8.81, 23.0], [-3.27, 9.62, 23.01], [-5.57, 6.41, 23.01], [-1.06, 5.62, 23.01], [2.4, 5.56, 24.96], [-6.48, 9.54, 25.19], [-2.24, 6.43, 24.92], [0.16, 2.4, 24.96], [-0.99, 5.59, 26.74], [-5.54, 6.49, 27.07], [-3.48, 9.57, 26.89], [-5.67, 8.86, 27.51], [-0.51, 2.62, 28.99], [-0.83, 0.61, 30.16], [-4.54, 9.17, 30.01], [1.84, 5.72, 29.01], [-3.34, 2.43, 6.86], [-1.49, 3.4, 7.86], [0.89, 6.84, 7.9], [-7.86, 5.7, 7.25], [-4.43, 5.48, 9.19], [0.36, 9.32, 9.0], [4.54, 6.4, 9.21], [-2.07, 8.8, 9.26], [-3.26, 12.02, 11.19], [1.21, 6.39, 11.11], [-1.06, 3.22, 11.17], [-3.32, 2.4, 11.19], [-2.15, 8.82, 13.14], [-0.0, 0.0, 13.15], [0.11, 9.62, 13.15], [-4.45, 5.6, 13.16], [1.23, 8.81, 15.11], [-1.09, 3.21, 15.12], [1.2, 6.41, 15.12], [-7.83, 5.62, 15.13], [-4.44, 5.62, 17.08], [-4.48, 3.21, 17.09], [-0.0, 0.0, 17.09], [-2.16, 8.81, 17.1], [-3.25, 12.01, 19.06], [1.2, 6.41, 19.06], [-1.09, 3.21, 19.06], [-3.35, 2.41, 19.07], [-2.15, 8.82, 21.03], [-0.0, 0.0, 21.03], [-4.48, 3.21, 21.03], [-4.45, 5.6, 21.04], [1.23, 8.81, 23.0], [-1.09, 3.21, 23.01], [1.2, 6.41, 23.01], [-7.83, 5.62, 23.01], [-4.52, 5.69, 25.01], [-0.07, 9.73, 24.77], [-8.92, 6.44, 24.98], [-2.26, 8.81, 24.98], [-3.27, 11.99, 26.99], [1.27, 6.54, 26.85], [-1.2, 3.18, 26.76], [-3.43, 2.47, 26.63], [-2.25, 8.89, 28.83], [-2.01, 6.4, 28.75], [-0.25, 5.89, 30.31], [-4.23, 5.4, 28.87], [-0.21, 1.04, 43.53], [-4.89, 8.71, 43.54], [1.51, 3.46, 43.01], [-6.61, 6.29, 43.01], [-4.73, 11.28, 42.24], [1.99, 6.48, 42.25], [-4.76, 8.85, 40.95], [-0.31, 0.88, 40.94], [-2.98, 11.35, 39.69], [2.49, 4.8, 39.69], [-0.29, 3.26, 39.63], [-7.01, 8.07, 39.63], [-0.33, 0.86, 38.27], [-4.74, 8.87, 38.27], [1.39, 3.26, 36.91], [-6.47, 6.47, 36.91], [-4.72, 11.28, 36.91], [2.0, 6.47, 36.91], [-4.71, 8.94, 35.47], [-0.3, 0.84, 35.54], [-2.88, 11.51, 33.88], [2.56, 4.87, 34.23], [-0.26, 3.24, 34.27], [-6.99, 8.12, 34.18], [-0.21, 0.83, 32.73], [-5.02, 8.53, 32.36], [1.17, 3.09, 31.38], [-6.96, 5.58, 29.96], [-4.79, 11.21, 31.42], [1.93, 6.32, 31.78], [-4.69, 4.25, 43.53], [-0.41, 5.51, 43.54], [-2.96, 6.67, 43.01], [-2.14, 3.09, 43.01], [-0.25, 8.07, 42.24], [-2.48, 9.68, 42.25], [-0.28, 5.64, 40.95], [-4.79, 4.09, 40.94], [1.5, 8.14, 39.69], [-1.99, 8.0, 39.69], [-4.77, 6.47, 39.63], [-2.53, 4.86, 39.63], [-4.8, 4.07, 38.27], [-0.27, 5.67, 38.27], [-3.08, 6.46, 36.91], [-1.99, 3.27, 36.91], [-0.24, 8.07, 36.91], [-2.48, 9.67, 36.91], [-0.24, 5.7, 35.53], [-4.81, 4.09, 35.57], [1.68, 8.32, 33.87], [-1.94, 8.12, 34.31], [-4.76, 6.5, 34.22], [-2.55, 4.89, 34.29], [-4.8, 4.09, 32.77], [-0.42, 5.39, 32.73], [-3.24, 6.21, 31.55], [1.01, 8.84, 29.52], [-0.4, 7.97, 31.79], [-2.53, 9.59, 31.7]], "relaxed_positions_A": [[-5.52, 8.85, 6.86], [-3.67, 9.81, 7.86], [-5.88, 6.84, 7.9], [-1.09, 5.7, 7.25], [2.34, 5.48, 9.19], [-6.41, 9.32, 9.0], [-2.23, 6.4, 9.21], [0.11, 2.39, 9.26], [-1.07, 5.61, 11.19], [-5.56, 6.39, 11.11], [-3.24, 9.63, 11.17], [-5.5, 8.81, 11.19], [0.03, 2.41, 13.14], [-2.18, 6.41, 13.15], [2.3, 3.21, 13.15], [2.32, 5.6, 13.16], [-5.54, 8.81, 15.11], [-3.27, 9.62, 15.12], [-5.57, 6.41, 15.12], [-1.06, 5.62, 15.13], [2.33, 5.62, 17.08], [2.3, 3.21, 17.09], [-2.18, 6.41, 17.09], [0.02, 2.4, 17.1], [-1.07, 5.6, 19.06], [-5.57, 6.41, 19.06], [-3.27, 9.62, 19.06], [-5.54, 8.82, 19.07], [0.03, 2.41, 21.03], [-2.18, 6.41, 21.03], [2.3, 3.21, 21.03], [2.32, 5.6, 21.04], [-5.54, 8.81, 23.0], [-3.27, 9.62, 23.01], [-5.57, 6.41, 23.01], [-1.06, 5.62, 23.01], [2.4, 5.56, 24.96], [-6.5, 9.54, 25.19], [-2.23, 6.43, 24.93], [0.14, 2.41, 24.96], [-0.98, 5.61, 26.77], [-5.51, 6.46, 27.09], [-3.46, 9.58, 26.9], [-5.64, 8.85, 27.45], [-0.5, 2.63, 29.01], [-0.8, 0.61, 30.17], [-4.57, 9.15, 30.14], [1.91, 5.71, 29.01], [-3.34, 2.43, 6.86], [-1.49, 3.4, 7.86], [0.89, 6.84, 7.9], [-7.86, 5.7, 7.25], [-4.43, 5.48, 9.19], [0.36, 9.32, 9.0], [4.54, 6.4, 9.21], [-2.07, 8.8, 9.26], [-3.26, 12.02, 11.19], [1.21, 6.39, 11.11], [-1.06, 3.22, 11.17], [-3.32, 2.4, 11.19], [-2.15, 8.82, 13.14], [0.0, 0.0, 13.15], [0.11, 9.62, 13.15], [-4.45, 5.6, 13.16], [1.23, 8.81, 15.11], [-1.09, 3.21, 15.12], [1.2, 6.41, 15.12], [-7.83, 5.62, 15.13], [-4.44, 5.62, 17.08], [-4.48, 3.21, 17.09], [0.0, 0.0, 17.09], [-2.16, 8.81, 17.1], [-3.25, 12.01, 19.06], [1.2, 6.41, 19.06], [-1.09, 3.21, 19.06], [-3.35, 2.41, 19.07], [-2.15, 8.82, 21.03], [0.0, 0.0, 21.03], [-4.48, 3.21, 21.03], [-4.45, 5.6, 21.04], [1.23, 8.81, 23.0], [-1.09, 3.21, 23.01], [1.2, 6.41, 23.01], [-7.83, 5.62, 23.01], [-4.51, 5.68, 25.01], [-0.05, 9.73, 24.8], [-8.92, 6.44, 25.0], [-2.24, 8.82, 24.98], [-3.26, 12.01, 27.01], [1.3, 6.54, 26.85], [-1.2, 3.19, 26.78], [-3.43, 2.48, 26.67], [-2.19, 8.95, 28.82], [-1.95, 6.5, 28.78], [-0.18, 5.86, 30.32], [-4.17, 5.42, 28.88], [-0.23, 1.01, 43.46], [-4.91, 8.68, 43.47], [1.49, 3.43, 42.94], [-6.64, 6.26, 42.93], [-4.75, 11.25, 42.17], [1.97, 6.44, 42.17], [-4.78, 8.81, 40.88], [-0.33, 0.85, 40.87], [-3.0, 11.31, 39.62], [2.47, 4.77, 39.62], [-0.32, 3.23, 39.55], [-7.03, 8.04, 39.56], [-0.35, 0.83, 38.2], [-4.77, 8.84, 38.2], [1.37, 3.23, 36.83], [-6.49, 6.44, 36.84], [-4.74, 11.25, 36.84], [1.98, 6.43, 36.83], [-4.74, 8.9, 35.42], [-0.34, 0.83, 35.52], [-2.95, 11.42, 33.87], [2.5, 4.86, 34.19], [-0.31, 3.22, 34.2], [-7.03, 8.08, 34.18], [-0.26, 0.81, 32.76], [-4.98, 8.62, 32.54], [1.16, 3.04, 31.42], [-6.89, 5.56, 29.96], [-4.83, 11.24, 31.45], [1.92, 6.4, 31.76], [-4.71, 4.22, 43.46], [-0.43, 5.47, 43.47], [-2.98, 6.64, 42.94], [-2.16, 3.06, 42.93], [-0.27, 8.04, 42.17], [-2.51, 9.65, 42.17], [-0.3, 5.61, 40.88], [-4.81, 4.05, 40.87], [1.47, 8.11, 39.62], [-2.01, 7.97, 39.62], [-4.79, 6.44, 39.55], [-2.56, 4.83, 39.56], [-4.82, 4.03, 38.2], [-0.29, 5.64, 38.2], [-3.11, 6.43, 36.83], [-2.01, 3.23, 36.84], [-0.27, 8.04, 36.84], [-2.5, 9.64, 36.83], [-0.28, 5.67, 35.48], [-4.83, 4.07, 35.53], [1.59, 8.26, 33.91], [-1.99, 8.09, 34.27], [-4.8, 6.46, 34.18], [-2.56, 4.87, 34.22], [-4.83, 4.06, 32.77], [-0.4, 5.39, 32.72], [-3.23, 6.23, 31.54], [1.05, 8.88, 29.53], [-0.47, 7.95, 31.76], [-2.54, 9.58, 31.65]], "largest_force_eV_per_A": 0.03}, "notes_on_the_results": {"warnings": ["The joined cell has rearranged, moving an atom of Al in CuAlSe₂ by 4.0 Å and an atom of Pr in PrPt₂ by 2.5 Å, and another search could end elsewhere.", "The crystals have begun to react or mix, and the values include that. These atoms have lost at least half of their shortest bonds to their own crystal, and are bonded to the other: 1 Al of CuAlSe₂ (from Se to Pt) and 1 Pr of PrPt₂ (from Pt to Se)."]}, "run_times": ["structure search with the learned potential PET-MAD and D3 (156 atoms): 655 s on 16 vCPUs (AMD EPYC).", "r²SCAN+rVV10 potentials and edges of a bulk crystal in our DFT code (8 atoms): 7 s on 16 vCPUs (AMD EPYC).", "HSE06 band edges of a bulk crystal in our DFT code (8 atoms): 10 s on 16 vCPUs (AMD EPYC).", "r²SCAN+rVV10 relaxation of a slab in our DFT code, 7 runs (60 to 156 atoms): 79 to 889 s each on 16 vCPUs (AMD EPYC, Intel Xeon).", "r²SCAN+rVV10 single point of a slab in our DFT code, 3 runs (156 atoms): 337 to 597 s each on 60 vCPUs (AMD EPYC, Intel Xeon).", "r²SCAN+rVV10 single point of a slab in our DFT code, 4 runs (60 to 96 atoms): 108 to 198 s each on 16 vCPUs (Intel Xeon)."]}